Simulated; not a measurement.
{"step": "AlHCl* → AlCl* + H*", "face": "NiAl(110)", "method": "r²SCAN+rVV10 single points in two plane-wave PAW programs, our DFT code and VASP 6.6.1 (at 600 eV, mostly on its GW or hard potentials, with real-space projectors and from a rough start in RPBE), on a saddle and the minima on its two sides, as rev-vdW-DF2 made them from a learned potential's path. They share the slab of 64 atoms, the k-mesh and the smearing. Both values are without spin, so that they can be compared. rev-vdW-DF2 found no moment at the saddle, though r²SCAN may have a lower, magnetic state. The minima needn't be the lowest states of the reactants and products, and a star marks what is adsorbed. This tests the programs, and says nothing of the functional's own error.", "bonded": {"before": "Al to 2 Al and 2 Ni; H to 1 Ni", "top": "Al to 2 Al and 2 Ni; H to 1 Ni", "after": "Al to 2 Al and 2 Ni; H to 2 Ni"}, "top_above_the_minimum_before_it_eV": {"our DFT code": 0.057, "VASP": 0.056, "difference": "0.001 eV, of values near zero"}, "top_above_the_minimum_after_it_eV": {"our DFT code": 0.171, "VASP": 0.176, "difference": "0.005 eV, 2.9% of their mean size"}, "run_times": ["r²SCAN+rVV10 single point on a slab in our DFT code, with a search for lower electronic states, 3 runs (67 atoms): 98 to 135 s each on 16 vCPUs (AMD EPYC)."]}